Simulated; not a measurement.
{"series": "Adsorption of the fluoromethanes on bare anatase TiO₂(101)", "what_changes": "the number of F", "about": "These values are gathered from the members' own records, and the series may have further members that aren't given here. A pair of members is compared in the methods that have both. The methods disagree on it if two put it in opposite orders, each by more than any stated margin, and it's otherwise too close to tell if one is within that margin. Signs are counted likewise. A percentage is null where the mean size is within the margin. Agreement between methods doesn't show that they're right.", "quantities": [{"quantity": "adsorption energy, in eV", "methods_and_checks": ["Plane-wave PAW DFT, with one adsorbate in a periodic slab's cell. A learned potential proposed the poses, r²SCAN+rVV10 relaxed the best, and the other functionals took its lowest structure, which they relaxed again on metals and left as it was elsewhere, so another form may be lower in them. Each value is for the lowest structure found in which the adsorbate stays whole, counted from the clean slab and the free adsorbate, and is negative for binding. A member that reacted in every start, or in effect in its lowest structure, is missing. Reactions weren't searched for and no barrier was calculated, so a member with no remark on a lower product may be only metastable too. Members can also differ in their cell, as each one's coverage shows, and unlike surfaces in their slab's thickness and in how fully they're ended."], "members": [{"member": "CH4", "note": "0.9 per nm²; H partly bonded to the surface's Ti at 2.60 Å", "r²SCAN+rVV10": -0.25, "rev-vdW-DF2": -0.19, "RPBE-D3": -0.25, "HSE06-D3": -0.27, "ωB97M-V": -0.26}, {"member": "CH3F", "note": "0.9 per nm²; F bonded to the surface's Ti at 2.25 Å; its class is unchecked against measurements", "r²SCAN+rVV10": -0.68, "rev-vdW-DF2": -0.54, "RPBE-D3": -0.43, "HSE06-D3": -0.58, "ωB97M-V": -0.67}, {"member": "CH2F2", "note": "0.9 per nm²; F bonded to the surface's Ti at 2.30 Å; its class is unchecked against measurements", "r²SCAN+rVV10": -0.59, "rev-vdW-DF2": -0.44, "RPBE-D3": -0.36, "HSE06-D3": -0.51, "ωB97M-V": -0.58}, {"member": "CHF3", "note": "0.9 per nm²; F bonded to the surface's Ti at 2.37 Å; its class is unchecked against measurements", "r²SCAN+rVV10": -0.52, "rev-vdW-DF2": -0.38, "RPBE-D3": -0.31, "HSE06-D3": -0.44, "ωB97M-V": -0.51}, {"member": "CF4", "note": "0.9 per nm²; F bonded to the surface's Ti at 2.53 Å; its class is unchecked against measurements", "r²SCAN+rVV10": -0.33, "rev-vdW-DF2": -0.2, "RPBE-D3": -0.12, "HSE06-D3": -0.22, "ωB97M-V": -0.3}], "agreement": {"margin": 0.05, "all methods": {"on_each_member's_sign": {"agree": 5, "disagree": 0}, "on_each_pair's_order": {"agree": 8, "disagree": 1, "too_close_to_tell": 1}}, "rev-vdW-DF2 against r²SCAN+rVV10": {"on_each_member's_sign": {"agree": 5, "disagree": 0}, "on_each_pair's_order": {"agree": 9, "disagree": 0, "too_close_to_tell": 1}, "mean_difference": 0.124, "mean_absolute_difference_as_percent_of_the_mean_size": 26.2, "mean_absolute_difference_in_changes_between_members_as_percent_of_their_mean_size": 17.0}, "RPBE-D3 against r²SCAN+rVV10": {"on_each_member's_sign": {"agree": 5, "disagree": 0}, "on_each_pair's_order": {"agree": 8, "disagree": 1, "too_close_to_tell": 1}, "mean_difference": 0.18, "mean_absolute_difference_as_percent_of_the_mean_size": 38.0, "mean_absolute_difference_in_changes_between_members_as_percent_of_their_mean_size": 46.4}, "HSE06-D3 against r²SCAN+rVV10": {"on_each_member's_sign": {"agree": 5, "disagree": 0}, "on_each_pair's_order": {"agree": 9, "disagree": 0, "too_close_to_tell": 1}, "mean_difference": 0.07, "mean_absolute_difference_as_percent_of_the_mean_size": 16.5, "mean_absolute_difference_in_changes_between_members_as_percent_of_their_mean_size": 25.0}, "ωB97M-V against r²SCAN+rVV10": {"on_each_member's_sign": {"agree": 5, "disagree": 0}, "on_each_pair's_order": {"agree": 9, "disagree": 0, "too_close_to_tell": 1}, "mean_difference": 0.01, "mean_absolute_difference_as_percent_of_the_mean_size": 3.0, "mean_absolute_difference_in_changes_between_members_as_percent_of_their_mean_size": 7.1}}}]}